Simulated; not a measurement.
{"property": "how strain changes a point defect's energies", "host": "monoclinic HfO2", "formula": "HfO2", "defect": "Nb on a site of Hf paired with an interstitial H", "symbol": "Nb_Hf–H_i", "method": "Plane-wave PAW DFT, in a supercell of 144 sites with one k-point away from Γ, Gaussian smearing of 0.01 eV and no symmetry, at 0 K and without vibrations, dispersion or spin–orbit coupling. Each charge starts from its own lowest site, structure and spin, which a search of many sites, rebonded shapes and random moves had found in r²SCAN and HSE06, without strain and with an older build. HSE06 relaxed the atoms to 0.005 eV/Å without strain, and to 0.01 at each strain of the series. DD-r²SCAN and r²SCAN each moved the atoms again, without strain. Each method has its own lattice and elastic constants, and its cutoff's middle is 510 eV in HSE06, 570 eV in DD-r²SCAN and 570 eV in r²SCAN. DD-r²SCAN is a dielectric-dependent global hybrid on r²SCAN, whose 22.0% of exact exchange is the inverse of r²SCAN's optical permittivity. Each relaxed cell was searched for lower electronic states, with an open shell's net spin held. A strained one starts from the unstrained structure and magnetic order, so another form may come lower under strain. Dipoles come from the stress less the perfect supercell's, averaged over the defect's own symmetry. Charged formation energies have Kumagai and Oba's correction, with r²SCAN's static permittivity and its slope in the strain. Their dipoles take the band edge's own slope, in place of the program's estimated offset.", "known_error": "Against measurements, and as a share of their mean size, HSE06 missed the volumes of 12 dopants in Si, Ge, GaAs and diamond by 20% on average, the pressure shifts of 16 levels in Si, Ge, GaAs and InP by 19%, and the traceless dipoles of 6 defects in Si and diamond by 26%, with every clear sign right. Most of those levels' shifts are largely the band's own. No other host was checked, and so no oxide or nitride.", "definitions": "Strain and stress are positive in tension. The conventional cell's a lies along x and its b in the plane of x and y, and tensors are listed as xx, yy, zz, yz, xz and xy. The elastic dipole is minus the formation energy's slope in the strain, with the atoms' chemical potentials fixed. The relaxation volume is that energy's slope in the pressure, where 1 Å³ is 6.24 meV/GPa. It's the crystal's change of volume at a fixed number of sites. An atom's listed neighbours are only its nearest, and may leave out bonds that are over about a tenth longer. A charged defect's values depend on where its electrons go, and have the Fermi level tied to the valence band's top unless they name the conduction band. Where a strain splits either edge, dipoles and slopes take its mean, while the series takes the highest valence state and the lowest conduction one. Under biaxial strain the crystal is a film on the named plane with a free face, and under uniaxial stress a bar along the named direction with free sides, both by linear elasticity. The values hold only for the printed form and its copies under the host's symmetry. Any form on an unlike site or along an unlike bond wasn't strained, though it can lie close in energy and have slopes of the other sign.", "notes": ["By the search it can also take the charge -2 and +2, at which it wasn't strained.", "All the methods share a supercell and k-point that needn't have the host's symmetry. Where an unpaired electron has nearly equal orbitals to choose from, that can pick one or turn the dipole."], "host_crystal": {"space_group": "P2_1/c", "a_b_c_Å": {"HSE06": [5.127, 5.174, 5.302], "DD-r²SCAN": [5.102, 5.164, 5.274], "r²SCAN": [5.113, 5.182, 5.295]}, "β_in_HSE06_degrees": 99.6, "volume_per_atom_Å3": {"HSE06": 11.56, "DD-r²SCAN": 11.42, "r²SCAN": 11.53}, "bulk_modulus_GPa": {"HSE06": 209, "DD-r²SCAN": 202, "r²SCAN": 195}, "elastic_constants_in_HSE06_GPa": {"C11": 358, "C12": 180, "C13": 107, "C15": 45, "C22": 421, "C23": 174, "C25": -9, "C33": 305, "C35": 2, "C44": 97, "C46": -11, "C55": 101, "C66": 141}, "band_gap_eV": {"HSE06": 5.72, "DD-r²SCAN": 6.59, "r²SCAN": 4.59}, "gap_under_pressure_meV_per_GPa": {"HSE06": 0.4, "DD-r²SCAN": 7.8, "r²SCAN": 5.4}, "dipole_to_add_per_unit_charge_for_the_conduction_band_in_HSE06_eV": [0.9, 1.7, -2.1, 0.0, -2.7, 0.0]}, "states": [{"charge": 1, "net_spin_μB": 1, "structure_in_HSE06": {"point_group_within_0.04_Å": "1", "in_words": "One Nb has 7 O at 2.05 to 2.19 Å and 1 H at 2.33 Å, and lies 0.15 Å from a site of Hf, which in the perfect crystal has 7 neighbours at a mean 2.15 Å. One H lies between the sites, with 1 O at 0.97 Å. The largest moments, in μB, are 0.77 on Nb.", "nearest_atoms_Å": ["Nb 1.15 0.10 -0.19", "H -1.14 -0.12 0.17", "O -0.75 -0.88 -0.29", "O -0.17 1.48 0.56", "O 0.33 0.65 -2.00", "O 2.65 1.16 -1.18", "O 1.66 -1.38 1.23", "O 2.16 1.07 1.44", "O 2.11 -1.48 -1.37"]}, "Bader_charges_and_volumes_in_HSE06": "Nb +2.56 e and 10.2 Å³; H +0.60 e and 1.6 Å³; the perfect host's Hf +2.77 e and 9.8 Å³; the perfect host's O -1.39 e and 12.5 Å³", "elastic_dipole_eV": {"HSE06": [-2.3, 0.7, -1.3, -0.4, -0.7, 2.8], "DD-r²SCAN": [-2.8, 1.0, -2.5, -0.4, -0.5, 2.8], "r²SCAN": [-2.2, 1.2, -1.9, -0.3, -0.6, 2.7]}, "relaxation_volume_Å3": {"HSE06": -1.0, "DD-r²SCAN": -1.8, "r²SCAN": -1.4}, "relaxation_volume_with_the_Fermi_level_at_the_conduction_band_Å3": {"HSE06": -0.9, "DD-r²SCAN": -0.6, "r²SCAN": -0.5}, "slopes_of_the_formation_energy": {"meV_per_%_of_biaxial_strain": {"(0 0 1)": {"HSE06": 2, "DD-r²SCAN": -8, "r²SCAN": -10}}, "meV_per_%_of_strain_under_uniaxial_stress": {"[1 0 0]": {"HSE06": 20, "DD-r²SCAN": 28, "r²SCAN": 22}}}}, {"charge": 0, "net_spin_μB": 0, "structure_in_HSE06": {"point_group_within_0.1_Å": "1", "in_words": "One Nb has 1 H at 1.69 Å and 7 O at 1.96 to 2.29 Å, and lies on a site of Hf, which in the perfect crystal has 7 neighbours at a mean 2.15 Å. One H lies between the sites, with 1 Nb at 1.69 Å.", "nearest_atoms_Å": ["Nb 0.37 0.06 -0.76", "H -0.37 -0.06 0.76", "O -1.23 -1.01 -1.10", "O -0.63 1.74 -0.28", "O 1.17 -1.44 0.53", "O -0.31 0.71 -2.66", "O 1.99 1.16 -1.77", "O 1.61 1.11 0.78", "O 1.52 -1.47 -2.02"]}, "Bader_charges_and_volumes_in_HSE06": "Nb +2.71 e and 9.1 Å³; H -0.29 e and 5.1 Å³", "elastic_dipole_eV": {"HSE06": [-1.2, -0.2, -4.5, -1.2, 0.2, -0.9], "DD-r²SCAN": [-0.8, -0.3, -3.5, -1.1, 0.3, -1.0], "r²SCAN": [-0.4, 0.0, -3.1, -1.2, 0.1, -0.9]}, "relaxation_volume_Å3": {"HSE06": -2.1, "DD-r²SCAN": -1.8, "r²SCAN": -1.4}, "slopes_of_the_formation_energy": {"meV_per_%_of_biaxial_strain": {"(0 0 1)": {"HSE06": -26, "DD-r²SCAN": -22, "r²SCAN": -25}}, "meV_per_%_of_strain_under_uniaxial_stress": {"[1 0 0]": {"HSE06": 7, "DD-r²SCAN": 6, "r²SCAN": 1}}}}, {"charge": -1, "net_spin_μB": 1, "structure_in_HSE06": {"point_group_within_0.04_Å": "1", "in_words": "One Nb has 1 H at 1.76 Å and 7 O at 2.08 to 2.32 Å, and lies on a site of Hf, which in the perfect crystal has 7 neighbours at a mean 2.15 Å. One H lies between the sites, with 1 Nb at 1.76 Å and 1 Hf at 2.26 Å. The host's other largest moves are O by 0.32 Å. The largest moments, in μB, are 0.80 on Nb.", "nearest_atoms_Å": ["Nb 0.35 0.01 -0.81", "H -0.35 -0.01 0.81", "O -1.37 -1.09 -1.17", "O -0.72 1.75 -0.34", "O 1.10 -1.55 0.52", "O -0.35 0.63 -2.74", "O 1.62 1.08 0.72", "O 1.98 1.13 -1.89", "Hf -0.10 2.08 1.63", "O 1.47 -1.56 -2.10"]}, "Bader_charges_and_volumes_in_HSE06": "Nb +2.38 e and 10.4 Å³; H -0.40 e and 5.5 Å³", "elastic_dipole_eV": {"HSE06": [5.5, 1.8, -3.3, -2.1, -1.8, -1.0], "DD-r²SCAN": [6.7, 2.0, -0.8, -1.9, -1.8, -1.1], "r²SCAN": [6.5, 1.9, -0.9, -2.0, -2.0, -0.9]}, "relaxation_volume_Å3": {"HSE06": 0.9, "DD-r²SCAN": 2.4, "r²SCAN": 2.4}, "relaxation_volume_with_the_Fermi_level_at_the_conduction_band_Å3": {"HSE06": 0.9, "DD-r²SCAN": 1.1, "r²SCAN": 1.5}, "slopes_of_the_formation_energy": {"meV_per_%_of_biaxial_strain": {"(0 0 1)": {"HSE06": -109, "DD-r²SCAN": -100, "r²SCAN": -98}}, "meV_per_%_of_strain_under_uniaxial_stress": {"[1 0 0]": {"HSE06": -61, "DD-r²SCAN": -69, "r²SCAN": -69}}}}], "levels": [{"transition": "(+1/0)", "above_the_valence_band_eV": {"HSE06": 3.57, "DD-r²SCAN": 4.05, "r²SCAN": 2.58}, "growth_of_its_distance_from_the_valence_band_meV_per_GPa": {"HSE06": -7, "DD-r²SCAN": 0, "r²SCAN": 0}, "growth_of_its_distance_from_the_conduction_band_meV_per_GPa": {"HSE06": 7, "DD-r²SCAN": 8, "r²SCAN": 6}}, {"transition": "(0/-1)", "above_the_valence_band_eV": {"HSE06": 4.26, "DD-r²SCAN": 4.67, "r²SCAN": 3.59}, "growth_of_its_distance_from_the_valence_band_meV_per_GPa": {"HSE06": 19, "DD-r²SCAN": 26, "r²SCAN": 24}, "growth_of_its_distance_from_the_conduction_band_meV_per_GPa": {"HSE06": -18, "DD-r²SCAN": -18, "r²SCAN": -18}}], "agreement_of_the_methods": "Each of the defect's volumes and slopes has 3 methods. Of the 14 that aren't close to zero, they differ on the sign of 2 (the biaxial slope for the charge +1 on (0 0 1) and the shift of (+1/0) from the valence band), and their range is a median 29% of the largest size. They differ on the order of the charges' volumes.", "series_in_HSE06": {"hydrostatic_pressure": {"volume_change_%": [-1.5, 0.0, 1.5], "pressure_GPa": [3.05, 0.0, -3.16], "band_gap_eV": [5.732, 5.718, 5.723], "charge_+1": {"change_in_formation_energy_meV": [-32, 0, 7], "the_same_at_the_conduction_band_meV": [-18, 0, 12], "mean_distance_from_Nb_to_its_7_nearest_O_Å": [2.106, 2.114, 2.123], "mean_distance_from_H_to_its_1_nearest_O_Å": [0.975, 0.975, 0.976]}, "charge_0": {"change_in_formation_energy_meV": [-36, 0, 41], "mean_distance_from_Nb_to_its_1_nearest_H_Å": [1.689, 1.69, 1.69], "mean_distance_from_H_to_its_1_nearest_Nb_Å": [1.689, 1.69, 1.69]}, "charge_-1": {"change_in_formation_energy_meV": [32, 0, -8], "mean_distance_from_Nb_to_its_1_nearest_H_Å": [1.76, 1.76, 1.759], "mean_distance_from_H_to_its_1_nearest_Nb_Å": [1.76, 1.76, 1.759]}, "(+1/0)_above_the_valence_band_eV": [3.568, 3.607], "(0/-1)_above_the_valence_band_eV": [4.323, 4.255, 4.205]}, "biaxial_strain_on_(0 0 1)": {"strain_%": [-2.0, -1.0, 0.0, 1.0, 2.0], "stress_GPa": [-8.91, -4.41, 0.0, 4.24, 8.28], "volume_change_per_unit_strain": 1.08, "band_gap_eV": [5.882, 5.782, 5.718, 5.67, 5.63], "rise_of_the_valence_top_beyond_its_mean_slope_meV": [-37, -8, 0, -7, -28], "charge_+1": {"change_in_formation_energy_meV": [-30, -8, 0, -6, -27], "the_same_at_the_conduction_band_meV": [134, 56, 0, -54, -115], "mean_distance_from_Nb_to_its_7_nearest_O_Å": [2.099, 2.107, 2.114, 2.122, 2.129], "mean_distance_from_H_to_its_1_nearest_O_Å": [0.978, 0.977, 0.975, 0.974, 0.974]}, "charge_0": {"change_in_formation_energy_meV": [68, 29, 0, -25, -48], "mean_distance_from_Nb_to_its_1_nearest_H_Å": [1.701, 1.694, 1.69, 1.687, 1.685], "mean_distance_from_H_to_its_1_nearest_Nb_Å": [1.701, 1.694, 1.69, 1.687, 1.685]}, "charge_-1": {"change_in_formation_energy_meV": [254, 116, 0, -103, -197], "mean_distance_from_Nb_to_its_1_nearest_H_Å": [1.786, 1.771, 1.76, 1.753, 1.747], "mean_distance_from_H_to_its_1_nearest_Nb_Å": [1.786, 1.771, 1.76, 1.753, 1.747]}, "(0/-1)_above_the_valence_band_eV": [4.441, 4.342, 4.255, 4.177, 4.107]}, "uniaxial_stress_along_[1 0 0]": {"strain_%": [-1.0, 0.0, 1.0], "stress_GPa": [-2.48, 0.0, 2.59], "volume_change_per_unit_strain": 0.49, "band_gap_eV": [5.737, 5.718, 5.7], "charge_+1": {"change_in_formation_energy_meV": [-23, 0, 16], "the_same_at_the_conduction_band_meV": [-4, 0, -2], "mean_distance_from_Nb_to_its_7_nearest_O_Å": [2.112, 2.114, 2.117], "mean_distance_from_H_to_its_1_nearest_O_Å": [0.974, 0.975, 0.977]}, "charge_0": {"change_in_formation_energy_meV": [-7, 0, 6], "mean_distance_from_Nb_to_its_1_nearest_H_Å": [1.687, 1.69, 1.693], "mean_distance_from_H_to_its_1_nearest_Nb_Å": [1.687, 1.69, 1.693]}, "charge_-1": {"change_in_formation_energy_meV": [60, 0, -62], "mean_distance_from_Nb_to_its_1_nearest_H_Å": [1.751, 1.76, 1.769], "mean_distance_from_H_to_its_1_nearest_Nb_Å": [1.751, 1.76, 1.769]}, "(0/-1)_above_the_valence_band_eV": [4.322, 4.255, 4.187]}}, "run_times": ["HSE06 relaxation and search for lower states of the perfect supercell, in the DFT code (144 atoms): 42 s on one H200.", "HSE06 relaxation and search for lower states, in the DFT code, 3 runs (145 atoms): 43 to 72 s each on one H100.", "HSE06 relaxations and searches for lower states under strain of the perfect supercell, in the DFT code, 2 runs (144 atoms): 76 to 92 s each on one H200.", "HSE06 relaxations and searches for lower states under strain of the perfect supercell, in the DFT code (144 atoms): 138 s on one H100.", "HSE06 relaxations and searches for lower states under strain, in the DFT code, 3 runs (145 atoms): 279 to 361 s each on one H100.", "DD-r²SCAN relaxation and search for lower states of the perfect supercell, in the DFT code (144 atoms): 56 s on one H200.", "DD-r²SCAN relaxation and search for lower states, in the DFT code, 3 runs (145 atoms): 56 to 91 s each on one H100.", "r²SCAN relaxation and search for lower states of the perfect supercell, in the DFT code (144 atoms): 178 s on 16 vCPUs (AMD EPYC).", "r²SCAN relaxation and search for lower states, in the DFT code, 3 runs (145 atoms): 284 to 410 s each on 16 vCPUs (AMD EPYC 9755, Intel Xeon 6975P-C)."]}